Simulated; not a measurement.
{"formula": "Ba2RuOF6", "space_group": "Cc", "property": "phonon spectrum", "method": {"name": "harmonic phonons by finite displacements in r²SCAN", "program": "The DFT code for the forces and phonopy 4.13 for the interpolation, with our own scripts for the force constants and sums", "known_error": "In our tests of r²SCAN on insulators without moments, the highest optical frequency at Γ, without any longitudinal shift, was typically 1.3% from the measured one (91 crystals) and the entropy at 298 K 1.2% (62), with nine in ten within about 6 and 4%, but one soft polar mode was 30% too low."}, "notes": ["The force constants are from frozen waves at 6 distinct wavevectors, on a superlattice that is at least 14 Å across. The softest waves were calculated again with more k-points.", "The sums over the modes are given whether or not the crystal survives to each temperature, and leave out anharmonicity and thermal expansion.", "An instability between the calculated wavevectors could be missed, as could a weak one to a uniform strain.", "The Debye temperature is that of a Debye spectrum with the same mean frequency, and can lie far from the usual one, which rests on the sound waves.", "The dispersion's lines are in the reciprocal axes of the conventional cell, and run from Γ up to the wave that doubles the primitive cell. A point with * is interpolated, which is least sure for the lowest branches, and can make a real mode imaginary. Without the LO–TO splitting, its longitudinal modes may be too low at ζ = 0, and any interpolated point is less sure.", "Wavevectors q are in the reciprocal axes of the conventional cell."], "caution": "Some of these results are doubtful; see the notes after them.", "structure": {"cell": {"a": 11.495, "b": 9.312, "c": 7.135, "beta": 125.66}, "sites": [["Ba", "4a", 0, 0.1204, 0], ["Ba", "4a", 0.2012, 0.3312, 0.6565], ["Ru", "4a", 0.3725, 0.0027, 0.5367], ["O", "4a", 0.3669, 0.0388, 0.7821], ["F", "4a", -0.0027, 0.1537, 0.3674], ["F", "4a", 0.0634, 0.4072, 0.1817], ["F", "4a", 0.1783, 0.09, 0.8711], ["F", "4a", 0.2769, 0.1924, 0.3923], ["F", "4a", 0.3175, 0.4612, 0.0513], ["F", "4a", 0.4708, 0.1799, 0.1883]], "relaxed_in": "r²SCAN", "starting_structure": "a guess, made by putting other elements into another crystal's structure, and relaxing or resizing it with learned potentials"}, "values": {"has_imaginary_modes": null, "highest_frequency_cm-1": 859, "optical_frequencies_at_gamma_cm-1": [24, 70, 78, 78, 90, 92, 97, 102, 104, 106, 114, 124, 126, 127, 131, 137, 137, 141, 144, 147, 155, 174, 182, 187, 193, 195, 202, 204, 207, 209, 214, 221, 232, 237, 243, 251, 259, 263, 269, 281, 299, 318, 335, 367, 373, 379, 418, 456, 456, 472, 483, 504, 510, 514, 534, 788, 809], "frequencies_at_zone_boundary_cm-1": {"q = (1/2, 1/2, 0)": [35, 46, 51, 57, 61, 66, 83, 87, 89, 95, 97, 101, 108, 114, 115, 122, 126, 133, 134, 140, 142, 148, 155, 162, 166, 182, 186, 186, 191, 202, 210, 217, 222, 226, 232, 235, 242, 253, 256, 257, 266, 272, 280, 293, 315, 329, 366, 373, 381, 418, 456, 460, 470, 476, 497, 508, 515, 561, 788, 810], "q = (1, 0, 0)": [42, 58, 68, 72, 72, 74, 80, 83, 86, 87, 94, 97, 104, 108, 113, 115, 122, 126, 133, 147, 148, 149, 156, 160, 172, 172, 188, 189, 198, 204, 209, 210, 225, 228, 235, 235, 246, 246, 261, 267, 271, 273, 280, 292, 309, 328, 367, 369, 385, 417, 460, 460, 469, 476, 496, 500, 539, 542, 788, 810], "q = (1/2, 1/2, 1/2)": [55, 58, 66, 68, 71, 72, 75, 82, 87, 96, 98, 103, 107, 115, 120, 126, 127, 139, 147, 152, 155, 160, 171, 172, 178, 191, 193, 198, 204, 207, 210, 214, 220, 229, 238, 246, 253, 255, 261, 263, 274, 275, 310, 330, 337, 338, 396, 398, 444, 448, 463, 466, 475, 476, 516, 522, 526, 531, 858, 858], "q = (1, 0, 1/2)": [57, 57, 62, 62, 69, 69, 78, 78, 89, 89, 104, 104, 109, 109, 128, 128, 134, 134, 148, 148, 153, 153, 172, 172, 188, 188, 204, 204, 205, 205, 210, 210, 217, 217, 242, 242, 250, 250, 258, 258, 274, 274, 326, 326, 338, 338, 397, 397, 446, 446, 464, 464, 476, 476, 522, 522, 526, 526, 858, 858], "q = (0, 0, 1/2)": [58, 58, 62, 62, 77, 77, 85, 85, 88, 88, 100, 100, 109, 109, 123, 123, 136, 136, 149, 149, 156, 156, 168, 168, 188, 188, 192, 192, 201, 201, 213, 213, 235, 235, 246, 246, 250, 250, 265, 265, 275, 275, 316, 316, 336, 336, 397, 397, 445, 445, 465, 465, 475, 475, 517, 517, 531, 531, 858, 858]}, "dispersion_cm-1": {"(ζ, 0, 0)": {"ζ = 0": [0, 0, 0, 24, 70, 78, 78, 90, 92, 97, 102, 104, 106, 114, 124, 126, 127, 131, 137, 137, 141, 144, 147, 155, 174, 182, 187, 193, 195, 202, 204, 207, 209, 214, 221, 232, 237, 243, 251, 259, 263, 269, 281, 299, 318, 335, 367, 373, 379, 418, 456, 456, 472, 483, 504, 510, 514, 534, 788, 809], "ζ = 1/2*": [35, 44, 50, 64, 67, 71, 77, 85, 86, 95, 95, 104, 108, 109, 117, 119, 131, 133, 135, 140, 144, 147, 154, 156, 169, 182, 187, 187, 198, 201, 205, 214, 220, 223, 231, 236, 243, 243, 257, 260, 265, 270, 280, 292, 323, 328, 367, 371, 383, 417, 457, 457, 469, 475, 502, 505, 530, 544, 788, 810], "ζ = 1": [42, 58, 68, 72, 72, 74, 80, 83, 86, 87, 94, 97, 104, 108, 113, 115, 122, 126, 133, 147, 148, 149, 156, 160, 172, 172, 188, 189, 198, 204, 209, 210, 225, 228, 235, 235, 246, 246, 261, 267, 271, 273, 280, 292, 309, 328, 367, 369, 385, 417, 460, 460, 469, 476, 496, 500, 539, 542, 788, 810]}, "(0, ζ, 0)": {"ζ = 0": [0, 0, 0, 24, 70, 78, 78, 90, 92, 97, 102, 104, 106, 114, 124, 126, 127, 131, 137, 137, 141, 144, 147, 155, 174, 182, 187, 193, 195, 202, 204, 207, 209, 214, 221, 232, 237, 243, 251, 259, 263, 269, 281, 299, 318, 335, 367, 373, 379, 418, 456, 456, 472, 483, 504, 510, 514, 534, 788, 809], "ζ = 1/2*": [30, 42, 48, 63, 65, 74, 77, 83, 91, 92, 97, 98, 110, 115, 116, 122, 128, 129, 134, 138, 146, 150, 154, 158, 167, 184, 185, 195, 199, 205, 207, 210, 220, 224, 228, 237, 241, 246, 254, 259, 266, 269, 281, 295, 312, 332, 366, 372, 382, 418, 458, 458, 468, 475, 502, 505, 531, 541, 788, 810], "ζ = 1": [42, 58, 68, 72, 72, 74, 80, 83, 86, 87, 94, 97, 104, 108, 113, 115, 122, 126, 133, 147, 148, 149, 156, 160, 172, 172, 188, 189, 198, 204, 209, 210, 225, 228, 235, 235, 246, 246, 261, 267, 271, 273, 280, 292, 309, 328, 367, 369, 385, 417, 460, 460, 469, 476, 496, 500, 539, 542, 788, 810]}, "(0, 0, ζ)": {"ζ = 0": [0, 0, 0, 24, 70, 78, 78, 90, 92, 97, 102, 104, 106, 114, 124, 126, 127, 131, 137, 137, 141, 144, 147, 155, 174, 182, 187, 193, 195, 202, 204, 207, 209, 214, 221, 232, 237, 243, 251, 259, 263, 269, 281, 299, 318, 335, 367, 373, 379, 418, 456, 456, 472, 483, 504, 510, 514, 534, 788, 809], "ζ = 1/4*": [34, 41, 56, 60, 70, 74, 79, 84, 87, 93, 95, 104, 109, 109, 122, 122, 133, 140, 141, 146, 149, 155, 157, 165, 181, 184, 193, 194, 197, 200, 209, 213, 227, 227, 239, 240, 244, 248, 258, 259, 268, 275, 297, 314, 326, 339, 368, 389, 400, 440, 458, 460, 472, 480, 510, 514, 520, 535, 821, 837], "ζ = 1/2": [58, 58, 62, 62, 77, 77, 85, 85, 88, 88, 100, 100, 109, 109, 123, 123, 136, 136, 149, 149, 156, 156, 168, 168, 188, 188, 192, 192, 201, 201, 213, 213, 235, 235, 246, 246, 250, 250, 265, 265, 275, 275, 316, 316, 336, 336, 397, 397, 445, 445, 465, 465, 475, 475, 517, 517, 531, 531, 858, 858]}}, "density_of_states": {"bin_width_cm-1": 50, "percent_of_modes": [2, 16, 16, 13, 15, 9, 5, 4, 3, 7, 6, 0, 0, 0, 0, 0, 2, 1]}, "mean_frequency_cm-1": 252, "mean_frequency_by_element_cm-1": {"Ba": 98, "Ru": 269, "O": 484, "F": 261}, "debye_temperature_of_the_mean_frequency_K": 483, "widest_gap_cm-1": 227, "branch_groups": [{"branches": 54, "range_cm-1": [0, 483], "kinetic_energy_percent": {"F": 61, "Ba": 22}}, {"branches": 4, "range_cm-1": [496, 561], "kinetic_energy_percent": {"F": 76, "Ru": 21}}, {"branches": 2, "range_cm-1": [788, 859], "kinetic_energy_percent": {"O": 93}}], "zero_point_energy_meV_per_atom": 46.8, "vibrational_free_energy_meV_per_atom": {"50 K": 46, "100 K": 43, "200 K": 28, "298 K": 4, "600 K": -111, "1000 K": -321}, "vibrational_entropy_J_per_K_mol_atoms": {"50 K": 2.9, "100 K": 9.0, "200 K": 19.8, "298 K": 27.9, "600 K": 43.9, "1000 K": 56.3}, "isochoric_heat_capacity_J_per_K_mol_atoms": {"50 K": 5.6, "100 K": 12.2, "200 K": 18.8, "298 K": 21.5, "600 K": 23.9, "1000 K": 24.6}, "isochoric_specific_heat_at_298_K_J_per_g_K": 0.425, "mean_on_site_force_constant_N_per_m": {"Ba": 92, "Ru": 633, "O": 282, "F": 95}, "rms_displacement_along_one_axis_at_298_K_Å": null, "rms_displacement_along_one_axis_at_0_K_Å": null, "rms_displacement_by_axis_at_298_K_Å": null}, "ground_state": {"method": "r²SCAN", "program": "dft", "energy_above_hull_meV_per_atom": 6, "magnetic_order": "none"}, "notes_on_the_results": {"notes": ["With so small a gap the electrons are smeared by 0.15 eV, as a metal's are, which can put some of them across it.", "The band gap in r²SCAN is too small for Born charges, so the LO–TO splitting is left out near Γ, and the top of each band of modes may be too low. So may the highest frequency, and any gap between the bands may be too wide or not be real.", "The mode of 24 cm⁻¹ at Γ is within the calculation's noise of zero, and so might be imaginary.", "The zone's boundary is listed only where a wave doubles the cell. The softest mode there has 59% of its kinetic energy on Ba, 18% on F and 17% on Ru.", "A mode at Γ or on the zone's boundary is too soft, beside the calculation's noise, to be sure of its frequency or that it's real, so the displacements are unsettled and may be far off, and the sums at 50 to 200 K are less sure than the rest.", "The remaining notes are on the crystal's structure and ground state.", "In r²SCAN, a gap as narrow as this crystal's is often half the real one, or less."]}, "run_times": {"this_property": ["r²SCAN single point, 422 runs: from 13 s (20 atoms, 128 k-points) to 3.2 min (40 atoms, 180 k-points) on 16 vCPUs, summing to 6.8 h.", "phonopy, phonon spectrum and thermal properties from given force constants (20 atoms): 3 s on 4 vCPUs (AMD EPYC).", "phonopy, phonon density of states from given force constants (20 atoms): 2 s on 4 vCPUs (AMD EPYC).", "phonopy, phonon dispersion from given force constants (20 atoms): 1 s on 4 vCPUs (AMD EPYC).", "Together these used 109 vCPU-hours."]}}